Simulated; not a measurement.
{"formula": "BaNi2Bi2", "space_group": "I4/mmm", "property": "plasma frequency and Fermi velocity", "method": {"name": "r²SCAN", "program": "The DFT code and BoltzTraP2 26.3.1", "known_error": "In our tests on 28 metals, its plasma frequencies missed the measured ones by 13% in the median and were mostly too high, most of all in the magnets Fe and FeSn, at 1.7 and 2.6 times the measured."}, "notes": ["BoltzTraP2 interpolated the bands from 153 irreducible k-points. The sums over the Fermi surface are at 300 K, without spin–orbit coupling. The plasma frequency is Drude's, unscreened. All electrons are taken to have one mean free path λ, which isn't calculated. Correlations that make electrons heavier are left out."], "caution": "The crystal's structure or ground state is in some doubt; see the notes after the results.", "structure": {"cell": {"a": 4.648, "c": 11.506}, "sites": [["Ba", "2a", 0, 0, 0], ["Ni", "4d", 0, 0.5, 0.25], ["Bi", "4e", 0, 0, 0.352]], "relaxed_in": "r²SCAN", "starting_structure": "a guess, made by putting other elements into another crystal's structure, and relaxing or resizing it with learned potentials"}, "values": {"plasma_frequency_eV": 3.69, "rms_fermi_velocity_1e5_m_per_s": 4.87, "resistivity_times_mean_free_path_1e-16_ohm_m2": 18.0, "lowest_plasma_frequency_eV": 2.98, "highest_plasma_frequency_eV": 3.99, "resistivity_times_mean_free_path_along_best_axis_1e-16_ohm_m2": 15.7, "resistivity_times_mean_free_path_along_worst_axis_1e-16_ohm_m2": 25.7}, "ground_state": {"method": "r²SCAN", "program": "dft", "energy_above_hull_meV_per_atom": 140, "magnetic_order": "none"}, "notes_on_the_results": {"notes": ["The plasma frequency is 3.99 eV in the ab plane and 2.98 along c, with a root mean square of 3.69. On their own k-mesh, these sums have 0.55 states per eV and atom at the Fermi level.", "The resistivity times λ is 15.7 × 10⁻¹⁶ Ω m² in the ab plane and 25.7 along c, with a harmonic mean of 18.0.", "The remaining notes are on the crystal's structure and ground state.", "Another structure of this formula, one built by analogy with a form of BaNi₂As₂, in space group C2/m, lies 36 meV per atom below the crystal."]}, "run_times": {"this_property": ["r²SCAN single point with band energies, 3 runs (5 atoms, 400 k-points): from 7 s (bands at 65 k-points) to 15 s (bands at 320 k-points) on 4 vCPUs (AMD EPYC), summing to 32 s.", "BoltzTraP2, band interpolation and Boltzmann transport, 2 runs (5 atoms): 3 s (4 bands, 65 irreducible k-points) and 4 s (5 bands, 153 irreducible k-points) on 4 vCPUs (AMD EPYC).", "Together these used 2.6 vCPU-minutes."]}}